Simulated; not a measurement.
{"series": "added X (2.2 per nm², or 1/3 for each (1×1) cell of the unreconstructed face), on bare AlN(10-10)", "what_changes": "the halogen X", "about": "These values are gathered from the members' own records, and the series may have further members that aren't given here. A pair of members is compared in the methods that have both. The methods disagree on it if two put it in opposite orders, each by more than any stated margin, and it's otherwise too close to tell if one is within that margin. Signs are counted likewise. A percentage is null where the mean size is within the margin. Agreement between methods doesn't show that they're right.", "quantities": [{"quantity": "the mean energy of 1/2 X₂(g) → X(surface), in eV", "methods_and_checks": ["r²SCAN+rVV10, on the lowest structures that a search on learned potentials and DFT's relaxations found. A mean or a change counts from the starting surface. RPBE, rev-vdW-DF2 and HSE06 are single points on the r²SCAN+rVV10 structures and lattice, and of those only rev-vdW-DF2 has dispersion. The cell keeps the untreated lattice, so a modified layer can be strained. Energies have no zero-point, thermal or spin–orbit terms, and none is a barrier. These values haven't been checked against measurements."], "members": [{"member": "F", "note": "The added atoms lie on the surface, and break none of its back bonds.", "r²SCAN+rVV10": -4.07, "RPBE": -3.53, "rev-vdW-DF2": -3.7, "HSE06": -3.86}, {"member": "Cl", "note": "The added atoms lie on the surface, and break none of its back bonds.", "r²SCAN+rVV10": -2.1, "RPBE": -1.52, "rev-vdW-DF2": -1.73, "HSE06": -1.77}], "agreement": {"margin": 0.03, "all methods": {"on_each_member's_sign": {"agree": 2, "disagree": 0}, "on_each_pair's_order": {"agree": 1, "disagree": 0}}, "RPBE against r²SCAN+rVV10": {"on_each_member's_sign": {"agree": 2, "disagree": 0}, "on_each_pair's_order": {"agree": 1, "disagree": 0}, "mean_difference": 0.56, "mean_absolute_difference_as_percent_of_the_mean_size": 18.2, "mean_absolute_difference_in_changes_between_members_as_percent_of_their_mean_size": 2.0}, "rev-vdW-DF2 against r²SCAN+rVV10": {"on_each_member's_sign": {"agree": 2, "disagree": 0}, "on_each_pair's_order": {"agree": 1, "disagree": 0}, "mean_difference": 0.37, "mean_absolute_difference_as_percent_of_the_mean_size": 12.0, "mean_absolute_difference_in_changes_between_members_as_percent_of_their_mean_size": 0.0}, "HSE06 against r²SCAN+rVV10": {"on_each_member's_sign": {"agree": 2, "disagree": 0}, "on_each_pair's_order": {"agree": 1, "disagree": 0}, "mean_difference": 0.27, "mean_absolute_difference_as_percent_of_the_mean_size": 8.8, "mean_absolute_difference_in_changes_between_members_as_percent_of_their_mean_size": 6.1}}}, {"quantity": "the rise of the vacuum level over the slab's inside, in eV", "methods_and_checks": ["r²SCAN+rVV10, on the lowest structures that a search on learned potentials and DFT's relaxations found. A mean or a change counts from the starting surface. RPBE, rev-vdW-DF2 and HSE06 are single points on the r²SCAN+rVV10 structures and lattice, and of those only rev-vdW-DF2 has dispersion. The cell keeps the untreated lattice, so a modified layer can be strained. Energies have no zero-point, thermal or spin–orbit terms, and none is a barrier. These values haven't been checked against measurements."], "members": [{"member": "F", "r²SCAN+rVV10": 1.15, "RPBE": 1.2, "rev-vdW-DF2": 1.18, "HSE06": 1.19}, {"member": "Cl", "r²SCAN+rVV10": 1.13, "RPBE": 1.16, "rev-vdW-DF2": 1.08, "HSE06": 1.2}], "agreement": {"margin": 0.03, "all methods": {"on_each_member's_sign": {"agree": 2, "disagree": 0}, "on_each_pair's_order": {"agree": 0, "disagree": 0, "too_close_to_tell": 1}}, "RPBE against r²SCAN+rVV10": {"on_each_member's_sign": {"agree": 2, "disagree": 0}, "on_each_pair's_order": {"agree": 0, "disagree": 0, "too_close_to_tell": 1}, "mean_difference": 0.04, "mean_absolute_difference_as_percent_of_the_mean_size": 3.5, "mean_absolute_difference_in_changes_between_members_as_percent_of_their_mean_size": null}, "rev-vdW-DF2 against r²SCAN+rVV10": {"on_each_member's_sign": {"agree": 2, "disagree": 0}, "on_each_pair's_order": {"agree": 0, "disagree": 0, "too_close_to_tell": 1}, "mean_difference": -0.01, "mean_absolute_difference_as_percent_of_the_mean_size": 3.5, "mean_absolute_difference_in_changes_between_members_as_percent_of_their_mean_size": null}, "HSE06 against r²SCAN+rVV10": {"on_each_member's_sign": {"agree": 2, "disagree": 0}, "on_each_pair's_order": {"agree": 0, "disagree": 0, "too_close_to_tell": 1}, "mean_difference": 0.055, "mean_absolute_difference_as_percent_of_the_mean_size": 4.8, "mean_absolute_difference_in_changes_between_members_as_percent_of_their_mean_size": null}}}]}